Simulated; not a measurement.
{"property": "local vibrational modes of a defect", "host": "θ-Al₂O₃", "formula": "Al2O3", "defect": "N on a site of O paired with an interstitial H", "symbol": "N_O–H_i", "charge": "0", "space_group_of_the_host": "C2/m", "series": ["Local modes of an interstitial H paired with another defect, in θ-Al₂O₃", "Local modes of N_O–H_i in θ-Al₂O₃, by charge", "Local modes of N_O–H_i(0) across hosts"], "method": "Every value is calculated by DFT, and not measured, in the plane-wave PAW program VASP 6.6.1, and is in the meta-GGA r²SCAN unless it's under another method's name. The cell has 100 sites, on the lattice of r²SCAN in our DFT code, with one mean-value k-point, a cutoff of 500 eV and the PAW files Al, H_GW, N_GW_new and O_GW_new. Each run began with a rough one in PBEsol. The form and spin that it starts from were the lowest at this charge in HSE06, in a search of many sites, shapes and spins in our DFT code, on an earlier build, in which this charge is stable for some Fermi levels. That leaves out states whose carrier spreads into the host's bands. Such a search misses a lower form in about 4% of cases. r²SCAN relaxed that start, and moved each light atom (H#1 and N#2) by ±0.02 Å along three axes. The other force constants began as the perfect supercell's in r²SCAN, with guessed springs for new bonds. Those that a local mode needs were then calculated, by further moves along it, until at least 95% of it lay along calculated moves. That analysis is by our own code. To compare methods, the screened hybrid HSE06 and the GGAs PBEsol and RPBE were each set to relax the defect in that cell, and to move it there along the highest of those modes, up to three (only the highest of a degenerate set), allowing for a small change in their shape. All keep that one lattice. Each method's own would change its values. A stretch's anharmonic levels solve Schrödinger's equation on r²SCAN's curve along that mode alone. That leaves out its coupling to bends, rotation and the neighbours' own motion, which matters most for H between two atoms or in a strong hydrogen bond. There is no dispersion term, spin–orbit coupling, temperature or zero-point expansion of the lattice.", "lab_check": "For modes of H, r²SCAN passed a check against 43 measured lines, mostly stretches, in Si, Ge, III–V and II–VI compounds and oxides. Taking the anharmonic fundamental where one is given, it was 3.3% off on average and 12% at worst, and its changes between defects in one host were 15% off, with the right sign in all 61 that were over 3%. Ten of those stretches have only a harmonic value, which was 5% too high on average. With the same anharmonic shifts, HSE06 was about 4% off (mostly too high), PBEsol 6% (mostly too low) and RPBE 3%. For modes of heavier atoms, r²SCAN passed a check against 45 measured lines in semiconductors, with none in an oxide. It found no mode for one. Its harmonic values of the rest were 2.0% off on average and 9% at worst, and its changes between defects in one host were 8% off, with the right sign in 269 of the 270 that were over 3%. HSE06 was about 2% off, and PBEsol and RPBE 3 to 4% too low. Over both H and heavier atoms, 45 isotope shifts were 4.6% off. Most of the measured lines were read in abstracts, reviews and tables, and no mode in a gap of the host's bands was among them.", "known_error": "In 95 defects in oxides, nitrides and other crystals with wide gaps, a cell of about twice this size changed local modes by 0.5% on average and 2.6% at most, but for one that relaxed otherwise. A 2×2×2 k-mesh changed those of about 120 defects by 0.2% on average and 3% at most. Harder PAW files at 950 eV changed 115 defects' modes by 0.5% on average and 7% at most. Moving every atom changed three defects' by at most 0.2%. A mode near a band's edge can count as local in one cell and not in another, and one can be missed if it's weakly localised, above all in a gap, or if it lies mostly on a displaced neighbour. Under 1,000 cm⁻¹ HSE06's values, which come from its forces, are now and then rough. ", "definitions": "A local mode here lies outside the perfect crystal's phonon bands (over 1% above their top, or in a gap and 2.5% clear of them), and has at least 30% of its kinetic energy on the light atoms and their neighbours. The defect's other atoms may have modes of their own, which are given apart, and only where they were calculated and lie over 2% above the bands. The point group is that of the atoms within about 3 Å of the defect, to 0.05 Å. Modes that it makes degenerate are given as one, at their mean, since the cell's shape and its k-points can split them, and can lower the point group too. Wavenumbers are harmonic unless they're called anharmonic, and are for each element's commonest isotope. Whether a mode shows in infrared absorption or Raman scattering isn't calculated. A light atom's force constants and own wavenumbers are with every other atom held, along its three principal axes, and aren't lines of a spectrum. Its quartiles are those of the wavenumbers among which its kinetic energy along that axis is shared once all atoms move. Inside the host's bands these are rough, since they rest mostly on the perfect crystal's force constants, and are no sharp lines. A small v is a vacancy.", "structure_in_r²SCAN": {"shape": "One H lies between the sites, with 1 N at 1.01 Å, 5 Al at 2.21 to 2.44 Å and 4 O at 2.22 to 2.51 Å. One N lies on a 3-fold site of O, with 1 H at 1.01 Å and 3 Al at 1.82 to 1.93 Å. Those two atoms are 1.01 Å apart.", "point_group": "Cs", "atoms_Å": {"H#1": "0.000 0.000 0.000", "N#2": "-0.999 0.001 0.155", "Al#3": "-1.532 0.001 -1.587", "Al#4": "-1.370 1.471 1.343", "Al#5": "-1.370 -1.471 1.343", "O#6": "1.377 -1.449 -0.968"}, "largest_force_left_eV/Å": 0.003}, "electrons_in_r²SCAN": {"net_spin_μB": 0, "least_gap_within_one_spin_at_the_k_point_eV": 6.35, "energies_of_other_net_spins_above_it_unrelaxed_eV": {"2 μB": 6.32}}, "top_of_the_host's_phonon_bands_in_r²SCAN": "955 cm⁻¹, from the force constants of a perfect cell of 190 sites. Those lack the long-range field of the longest longitudinal optical waves, which may lie higher, or in a gap. Without that field a gap among the optical bands can also close, and a mode in it then isn't listed.", "local_modes": [{"r²SCAN_wavenumber_cm⁻¹": 3550, "degeneracy": 1, "lies": "272% above the host's phonon bands", "motion": "It mainly stretches N#2–H#1.", "shares_of_its_kinetic_energy": {"H#1": 0.94, "N#2": 0.06}, "moves_for_a_longest_of_1": {"H#1": "0.99 0.00 -0.12", "N#2": "-0.07 0.00 0.01"}, "changes_of_bonds_with_those_moves": {"H#1–N#2": 1.07}, "isotopes_in_r²SCAN": [{"change": "D in place of H at H#1", "wavenumber_cm⁻¹": 2587, "shift_cm⁻¹": -963.1, "ratio_of_H's_to_D's": 1.372}, {"change": "¹⁵N in place of ¹⁴N at N#2", "wavenumber_cm⁻¹": 3543, "shift_cm⁻¹": -7.1}], "anharmonic_in_r²SCAN": {"fundamental_cm⁻¹": 3415, "change_from_the_harmonic_%": -3.8, "first_overtone_cm⁻¹": 6694, "fundamental_with_D_cm⁻¹": 2515, "ratio_of_H's_to_D's": 1.358, "change_in_N#2–H#1_in_Å_and_energy_in_eV": ["-0.256 2.635", "-0.128 0.474", "0.000 0.000", "0.128 0.275", "0.256 0.868", "0.384 1.565"]}, "by_method_cm⁻¹": {"r²SCAN": 3550, "HSE06": 3586, "PBEsol": 3410, "RPBE": 3488}, "methods'_range_as_%_of_their_mean": 5.0}, {"r²SCAN_wavenumber_cm⁻¹": 1012, "degeneracy": 1, "lies": "6% above the host's phonon bands, but so near them that the longest longitudinal optical waves, which the cell lacks, may reach it", "motion": "H#1 moves across its bond to N#2: a bend, or wag.", "shares_of_its_kinetic_energy": {"H#1": 0.72, "N#2": 0.15, "Al#3": 0.02}, "moves_for_a_longest_of_1": {"H#1": "-0.14 0.00 -0.99", "N#2": "0.00 0.00 0.12"}, "changes_of_bonds_with_those_moves": {"N#2–Al#3": 0.13}, "isotopes_in_r²SCAN": [{"change": "D in place of H at H#1", "no_value": "It then mixes with other modes, or no longer counts as local."}, {"change": "¹⁵N in place of ¹⁴N at N#2", "wavenumber_cm⁻¹": 1007, "shift_cm⁻¹": -4.7}], "by_method_cm⁻¹": {"r²SCAN": 1012, "HSE06": 1010, "PBEsol": 983, "RPBE": 1000}, "methods'_range_as_%_of_their_mean": 2.9}], "light_atoms_in_r²SCAN": [{"atom": "H#1", "neighbours_Å": {"N#2": 1.011}, "nearest_N_O_or_F_that_it_faces": "O#6, at 2.22 Å from it and 3.00 Å from N#2, with an angle of 133° at the H", "principal_axes": [{"axis": "-0.99 0.00 0.12", "force_constant_eV/Å²": 44.0, "own_wavenumber_cm⁻¹": 3444, "quartiles_cm⁻¹": [3550, 3550, 3550]}, {"axis": "0.12 0.01 0.99", "force_constant_eV/Å²": 3.39, "own_wavenumber_cm⁻¹": 957, "quartiles_cm⁻¹": [910, 1010, 1010]}, {"axis": "0.00 -1.00 0.01", "force_constant_eV/Å²": 2.05, "own_wavenumber_cm⁻¹": 744, "quartiles_cm⁻¹": [660, 790, 820]}], "harmonic_zero_point_energy_saved_by_D_meV": 91}, {"atom": "N#2", "neighbours_Å": {"H#1": 1.011, "Al#3": 1.822, "Al#4": 1.927, "Al#5": 1.927}, "principal_axes": [{"axis": "-0.99 0.00 0.15", "force_constant_eV/Å²": 50.9, "own_wavenumber_cm⁻¹": 994, "quartiles_cm⁻¹": [380, 490, 590]}, {"axis": "0.15 0.00 0.99", "force_constant_eV/Å²": 31.7, "own_wavenumber_cm⁻¹": 784, "quartiles_cm⁻¹": [740, 820, 850]}, {"axis": "0.00 -1.00 0.00", "force_constant_eV/Å²": 18.2, "own_wavenumber_cm⁻¹": 594, "quartiles_cm⁻¹": [510, 610, 630]}]}], "bonds_by_method_Å": {"H#1–N#2": {"r²SCAN": 1.011, "HSE06": 1.01, "PBEsol": 1.025, "RPBE": 1.016}, "H#1···O#6": {"r²SCAN": 2.221, "HSE06": 2.223, "PBEsol": 2.184, "RPBE": 2.184}}, "host_crystal": {"primitive_cell_Å": ["0.0000 2.9100 0.0000", "-1.3533 0.0000 5.4554", "5.9045 -1.4550 -0.0128"], "supercell_matrices": {"100 sites": [[-2, 1, 1], [-3, -1, -1], [0, -2, 0]]}}, "run_times": ["r²SCAN relaxation, force constants and local modes, in VASP, in the small cell (101 atoms): 1,627 s on 16 vCPUs (Intel Xeon).", "HSE06 relaxation and displacements, in VASP, in the small cell (101 atoms): 1,254 s on 32 vCPUs (Intel Xeon).", "PBEsol relaxation and displacements, in VASP, in the small cell (101 atoms): 311 s on 16 vCPUs (AMD EPYC).", "RPBE relaxation and displacements, in VASP, in the small cell (101 atoms): 387 s on 16 vCPUs (AMD EPYC).", "r²SCAN single point at another spin, in VASP, in the small cell (101 atoms): 119 s on 16 vCPUs (AMD EPYC)."]}